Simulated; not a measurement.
{"formula": "BaAg8In4", "space_group": "I4/mmm", "property": "plasma frequency and Fermi velocity", "method": {"name": "r²SCAN", "program": "The DFT code and BoltzTraP2 26.3.1", "known_error": "In our tests on 28 metals, its plasma frequencies missed the measured ones by 13% in the median and were mostly too high, most of all in the magnets Fe and FeSn, at 1.7 and 2.6 times the measured."}, "notes": ["BoltzTraP2 interpolated the bands from 3534 irreducible k-points. The sums over the Fermi surface are at 300 K, without spin–orbit coupling. The plasma frequency is Drude's, unscreened. All electrons are taken to have one mean free path λ, which isn't calculated. Correlations that make electrons heavier are left out."], "values": {"plasma_frequency_eV": 5.38, "rms_fermi_velocity_1e5_m_per_s": 8.23, "resistivity_times_mean_free_path_1e-16_ohm_m2": 15.2, "lowest_plasma_frequency_eV": 4.6, "highest_plasma_frequency_eV": 6.66, "resistivity_times_mean_free_path_along_best_axis_1e-16_ohm_m2": 10.5, "resistivity_times_mean_free_path_along_worst_axis_1e-16_ohm_m2": 19.5}, "structure": {"cell": {"a": 9.839, "c": 5.771}, "sites": [["Ba", "2a", 0, 0, 0], ["Ag", "8i", 0.3546, 0, 0], ["Ag", "8j", 0.2749, 0.5, 0], ["In", "8f", 0.25, 0.25, 0.25]], "relaxed_in": "r²SCAN", "starting_structure": "a guess, made by putting other elements into a known structure and scaling its cell"}, "ground_state": {"method": "r²SCAN", "program": "dft", "energy_above_hull_meV_per_atom": 93, "magnetic_order": "none"}, "notes_on_the_results": {"notes": ["The plasma frequency is 4.60 eV in the ab plane and 6.66 along c, with a root mean square of 5.38. On their own k-mesh, these sums have 0.35 states per eV and atom at the Fermi level.", "The resistivity times λ is 19.5 × 10⁻¹⁶ Ω m² in the ab plane and 10.5 along c, with a harmonic mean of 15.2."]}, "run_times": {"this_property": ["r²SCAN single point with band energies (13 atoms, 160 k-points, bands at 36 k-points): 46 s on 4 vCPUs (Intel Xeon).", "r²SCAN single point with band energies, 14 runs (13 atoms, 160 k-points): from 24 s (bands at 84 k-points) to 95 s (bands at 884 k-points) on 16 vCPUs, summing to 14 min.", "BoltzTraP2, band interpolation and Boltzmann transport, 5 runs (13 atoms, 6 bands): from 6 s (36 irreducible k-points) to 24 s (1,269 irreducible k-points) on 4 vCPUs (AMD EPYC), summing to 56 s.", "BoltzTraP2, band interpolation and Boltzmann transport (13 atoms, 6 bands, 3,534 irreducible k-points): 85 s on 32 vCPUs (AMD EPYC).", "Together these used 4.5 vCPU-hours."]}}